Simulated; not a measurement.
{"formula": "Mg2(SeO3)F2", "space_group": "Pnma", "property": "Bader charges", "method": {"name": "r²SCAN, with Bader's analysis of the density", "program": "our DFT code", "known_error": "In our tests on over 100 crystals, our DFT code's and VASP's mean charges of an element differed by 0.01 e in the median, and by about 0.3 e at most, in perchlorates, where our DFT code's match a calculation with all the electrons."}, "notes": ["A Bader charge is not an oxidation state: in a salt it's usually smaller, and in an alloy it also counts how the atoms share the space.", "Our own script averages the atoms' charges, and gives any maximum of the density on a bond between two like atoms of a non-metal or metalloid to those atoms.", "The remaining notes are on the crystal's structure and ground state.", "The gap in r²SCAN is typically 20 to 30% too narrow, by our tests."], "structure": {"cell": {"a": 7.156, "b": 10.107, "c": 5.193}, "sites": [["Mg", "8d", 0.0938, 0.0629, 0.2469], ["Se", "4c", 0.3193, 0.25, 0.8477], ["O", "4c", 0.163, 0.25, 0.1027], ["O", "8d", 0.0407, 0.621, 0.4273], ["F", "8d", 0.159, 0.5417, 0.9251]], "relaxed_in": "r²SCAN", "starting_structure": "a guess, made by putting other elements into another crystal's structure, and relaxing or resizing it with learned potentials"}, "values": {"mean_charges_e": {"Mg": 1.79, "Se": 2.12, "O": -1.29, "F": -0.91}, "mean_basin_volumes_Å3": {"Mg": 4.7, "Se": 14.0, "O": 14.4, "F": 13.7}}, "ground_state": {"method": "r²SCAN", "program": "our DFT code", "energy_above_hull_meV_per_atom": 0, "magnetic_order": "none"}, "run_times": {"this_property": ["Our DFT code, r²SCAN single point with Bader charges (32 atoms, 108 k-points): 14 s on 16 vCPUs (AMD EPYC)."]}}